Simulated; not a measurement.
{"formula": "Ca5Cu4", "space_group": "P2_1/c", "property": "Bader charges", "method": {"name": "r²SCAN, with Bader's analysis of the density", "program": "our DFT code", "known_error": "In our tests on over 100 crystals, our DFT code's and VASP's mean charges of an element differed by 0.01 e in the median, and by about 0.3 e at most, in perchlorates, where our DFT code's match a calculation with all the electrons."}, "notes": ["Sites are numbered by element in the order of the structure's list, and are given only where an element's atoms differ by 0.05 e or more.", "A Bader charge is not an oxidation state: in a salt it's usually smaller, and in an alloy it also counts how the atoms share the space.", "Our own script averages the atoms' charges, and gives any maximum of the density on a bond between two like atoms of a non-metal or metalloid to those atoms.", "Electrons between the atoms, as in an electride, count as an atom's unless the density has a maximum there."], "values": {"mean_charges_e": {"Ca": 1.28, "Cu": -1.6}, "charges_of_unlike_sites_e": {"Ca1": 1.22, "Ca2": 1.27, "Ca3": 1.31, "Cu1": -1.56, "Cu2": -1.64}, "mean_basin_volumes_Å3": {"Ca": 16.7, "Cu": 36.1}}, "structure": {"cell": {"a": 7.848, "b": 7.806, "c": 7.718, "beta": 105.41}, "sites": [["Ca", "2a", 0, 0, 0], ["Ca", "4e", 0.2644, 0.1765, 0.7446], ["Ca", "4e", 0.2975, 0.6802, 0.9055], ["Cu", "4e", 0.0029, 0.6095, 0.1097], ["Cu", "4e", 0.4155, 0.0226, 0.1058]], "relaxed_in": "r²SCAN", "starting_structure": "a guess, made by putting other elements into another crystal's structure, and relaxing or resizing it with learned potentials"}, "ground_state": {"method": "r²SCAN", "program": "our DFT code", "energy_above_hull_meV_per_atom": 39, "magnetic_order": "none"}, "run_times": {"this_property": ["Our DFT code, r²SCAN single point with Bader charges (18 atoms, 192 k-points): 32 s on 16 vCPUs (Intel Xeon)."]}}